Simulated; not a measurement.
{"formula": "Ta4Nb7", "space_group": "P-1", "property": "Bader charges", "method": {"name": "r²SCAN, with Bader's analysis of the density", "program": "our DFT code", "known_error": "In our tests on over 100 crystals, our DFT code's and VASP's mean charges of an element differed by 0.01 e in the median, and by about 0.3 e at most, in perchlorates, where our DFT code's match a calculation with all the electrons."}, "notes": ["A Bader charge is not an oxidation state: in a salt it's usually smaller, and in an alloy it also counts how the atoms share the space.", "Our own script averages the atoms' charges, and gives any maximum of the density on a bond between two like atoms of a non-metal or metalloid to those atoms.", "Electrons between the atoms, as in an electride, count as an atom's unless the density has a maximum there.", "The values leave out spin–orbit coupling."], "values": {"mean_charges_e": {"Ta": -0.14, "Nb": 0.08}, "mean_basin_volumes_Å3": {"Ta": 18.9, "Nb": 17.5}}, "structure": {"cell": {"a": 2.87, "b": 7.194, "c": 9.759, "alpha": 92.16, "beta": 95.65, "gamma": 97.67}, "sites": [["Ta", "2i", 0.0994, 0.8193, 0.4547], ["Ta", "2i", 0.1881, 0.6358, 0.9094], ["Nb", "1a", 0, 0, 0], ["Nb", "2i", 0.2899, 0.4549, 0.3634], ["Nb", "2i", 0.3691, 0.273, 0.8179], ["Nb", "2i", 0.4487, 0.0916, 0.2728]], "relaxed_in": "r²SCAN", "starting_structure": "a guess, made by putting other elements into another crystal's structure, and relaxing or resizing it with learned potentials"}, "ground_state": {"method": "r²SCAN", "program": "our DFT code", "energy_above_hull_meV_per_atom": 4, "magnetic_order": "none"}, "run_times": {"this_property": ["Our DFT code, r²SCAN single point with Bader charges (11 atoms, 510 k-points): 28 s on 16 vCPUs (AMD EPYC)."]}}